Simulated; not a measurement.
{"property": "how strain changes a point defect's energies", "host": "silicon", "formula": "Si", "defect": "Ge on a site of Si", "symbol": "Ge_Si", "method": "Plane-wave PAW DFT, in a supercell of 256 sites with one k-point away from Γ, Gaussian smearing of 0.01 eV and no symmetry, at 0 K and without vibrations, dispersion or spin–orbit coupling. Each charge starts from its own lowest site, structure and spin, which a search of many sites, rebonded shapes and random moves had found in r²SCAN and HSE06, without strain and with an older build. HSE06 relaxed the atoms to 0.005 eV/Å without strain, and to 0.01 at each strain of the series. DD-r²SCAN and r²SCAN each moved the atoms again, without strain. Each method has its own lattice and elastic constants, and its cutoff's middle is 390 eV in HSE06, 450 eV in DD-r²SCAN and 450 eV in r²SCAN. DD-r²SCAN is a dielectric-dependent global hybrid on r²SCAN, whose 8.5% of exact exchange is the inverse of r²SCAN's optical permittivity. G₀W₀ gives only the slope of the host's gap, on r²SCAN's orbitals and lattice and among 6×6×6 k-points, and warned that its gap or screening isn't converged. Each relaxed cell was searched for lower electronic states. A strained one starts from the unstrained structure and magnetic order, so another form may come lower under strain. Dipoles come from the stress less the perfect supercell's, averaged over the defect's own symmetry.", "known_error": "Against measurements, and as a share of their mean size, HSE06 missed the volumes of 12 dopants in Si, Ge, GaAs and diamond by 20% on average, the pressure shifts of 16 levels in Si, Ge, GaAs and InP by 19%, and the traceless dipoles of 6 defects in Si and diamond by 26%, with every clear sign right. Most of those levels' shifts are largely the band's own. No other host was checked, and so no oxide or nitride.", "definitions": "Strain and stress are positive in tension. The conventional cell's a lies along x and its b in the plane of x and y, and tensors are listed as xx, yy, zz, yz, xz and xy. The elastic dipole is minus the formation energy's slope in the strain, with the atoms' chemical potentials fixed. The relaxation volume is that energy's slope in the pressure, where 1 Å³ is 6.24 meV/GPa. It's the crystal's change of volume at a fixed number of sites. An atom's listed neighbours are only its nearest, and may leave out bonds that are over about a tenth longer. Under biaxial strain the crystal is a film on the named plane with a free face, and under uniaxial stress a bar along the named direction with free sides, both by linear elasticity.", "notes": [], "host_crystal": {"space_group": "Fd-3m", "a_b_c_Å": {"HSE06": [5.439, 5.439, 5.439], "DD-r²SCAN": [5.438, 5.438, 5.438], "r²SCAN": [5.444, 5.444, 5.444]}, "volume_per_atom_Å3": {"HSE06": 20.11, "DD-r²SCAN": 20.1, "r²SCAN": 20.17}, "bulk_modulus_GPa": {"HSE06": 98, "DD-r²SCAN": 99, "r²SCAN": 97}, "elastic_constants_in_HSE06_GPa": {"C11": 169, "C12": 63, "C44": 81}, "band_gap_eV": {"HSE06": 1.14, "DD-r²SCAN": 1.13, "r²SCAN": 0.77}, "gap_under_pressure_meV_per_GPa": {"HSE06": -17.8, "DD-r²SCAN": -17.0, "r²SCAN": -17.7, "G₀W₀": -15.4}}, "states": [{"charge": 0, "net_spin_μB": 0, "structure_in_HSE06": {"point_group_within_0.04_Å": "-43m", "in_words": "One Ge has 4 Si at 2.39 Å, and lies on a site of Si, which in the perfect crystal has 4 neighbours at a mean 2.35 Å.", "nearest_atoms_Å": ["Ge 0.00 0.00 0.00", "Si -1.38 -1.38 -1.38", "Si 1.38 1.38 -1.38", "Si 1.38 -1.38 1.38", "Si -1.38 1.38 1.38"]}, "Bader_charges_and_volumes_in_HSE06": "Ge -0.35 e and 22.9 Å³", "elastic_dipole_eV": {"HSE06": [1.5, 1.5, 1.5, 0.0, 0.0, 0.0], "DD-r²SCAN": [1.3, 1.3, 1.3, 0.0, 0.0, 0.0], "r²SCAN": [1.3, 1.3, 1.3, 0.0, 0.0, 0.0]}, "relaxation_volume_Å3": {"HSE06": 2.4, "DD-r²SCAN": 2.1, "r²SCAN": 2.2}, "slopes_of_the_formation_energy": {"meV_per_%_of_biaxial_strain": {"(0 0 1)": {"HSE06": -18, "DD-r²SCAN": -17, "r²SCAN": -17}}, "meV_per_%_of_strain_under_uniaxial_stress": {"[1 1 0]": {"HSE06": -9, "DD-r²SCAN": -8, "r²SCAN": -8}}}}], "agreement_of_the_methods": "Each of the defect's volumes and slopes has 3 methods. Of the 3 that aren't close to zero, they agree on every sign, and their range is a median 9% of the largest size.", "series_in_HSE06": {"hydrostatic_pressure": {"volume_change_%": [-1.5, 0.0, 1.5], "pressure_GPa": [1.52, 0.0, -1.42], "band_gap_eV": [1.109, 1.136, 1.162], "charge_0": {"change_in_formation_energy_meV": [22, 0, -22], "mean_distance_from_Ge_to_its_4_nearest_Si_Å": [2.38, 2.392, 2.404]}}, "biaxial_strain_on_(0 0 1)": {"strain_%": [-2.0, -1.0, 0.0, 1.0, 2.0], "stress_GPa": [-3.92, -1.9, 0.0, 1.8, 3.49], "volume_change_per_unit_strain": 1.26, "band_gap_eV": [0.89, 1.015, 1.136, 0.965, 0.799], "charge_0": {"change_in_formation_energy_meV": [37, 18, 0, -18, -36], "mean_distance_from_Ge_to_its_4_nearest_Si_Å": [2.372, 2.382, 2.392, 2.402, 2.413]}}, "uniaxial_stress_along_[1 1 0]": {"strain_%": [-1.0, 0.0, 1.0], "stress_GPa": [-1.76, 0.0, 1.7], "volume_change_per_unit_strain": 0.59, "band_gap_eV": [1.027, 1.136, 1.048], "charge_0": {"change_in_formation_energy_meV": [9, 0, -8], "mean_distance_from_Ge_to_its_4_nearest_Si_Å": [2.388, 2.392, 2.397]}}}, "run_times": ["HSE06 relaxation and search for lower states of the perfect supercell, in the DFT code (256 atoms): 30 s on one H200.", "HSE06 relaxation and search for lower states, in the DFT code (256 atoms): 39 s on one H100.", "HSE06 relaxations and searches for lower states under strain of the perfect supercell, in the DFT code, 2 runs (256 atoms): 59 to 105 s each on one H100.", "HSE06 relaxations and searches for lower states under strain of the perfect supercell, in the DFT code (256 atoms): 61 s on one H200.", "HSE06 relaxations and searches for lower states under strain, in the DFT code (256 atoms): 221 s on one H200.", "DD-r²SCAN relaxation and search for lower states of the perfect supercell, in the DFT code (256 atoms): 47 s on one H200.", "DD-r²SCAN relaxation and search for lower states, in the DFT code (256 atoms): 57 s on one H100.", "r²SCAN relaxation and search for lower states of the perfect supercell, in the DFT code (256 atoms): 158 s on 16 vCPUs (AMD EPYC).", "r²SCAN relaxation and search for lower states, in the DFT code (256 atoms): 105 s on 16 vCPUs (AMD EPYC)."]}